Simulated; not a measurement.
{"material": "amorphous Ge₁₆Sb₁₄Se₇₀", "family": "chalcogenide glasses", "design": {"Ge": 16, "As": 0, "Sb": 14, "Si": 0, "Ga": 0, "chalcogens": {"Se": 100}}, "nominal_atomic_percent": {"Ge": 16, "Sb": 14, "Se": 70.0}, "method": "One small cell of this glass, which a learned potential quenched from the melt. r²SCAN-D3 in the DFT code relaxed the atoms without spin, in a cell whose volume the potential had set, and HSE06 was run on the result. A gap lies between a cell's highest filled and lowest empty levels at Γ. The gap without tail states leaves about four orbitals per hundred atoms out of each band. The formation energy is from the elements' crystals, with no correction. The quench is many orders of magnitude faster than any real melt's, and the glass has no hydrogen or pores, so a deposited film may be denser or lighter. This composition may crystallise or unmix when it is really melted. In tests r²SCAN-D3 lowered the potential's resting cells by 20 to 75 meV/atom, so the potential's structures are approximate.", "check_against_measurements": "None of these values has been checked against measurements.", "atoms_in_the_cell": {"Ge": 13, "Sb": 12, "Se": 58}, "shows_crystalline_order": false, "formation_energy_ev_per_atom": -0.143, "relaxation": {"converged": true, "steps": 20, "energy_change_ev": -3.012, "largest_force_left_ev_per_angstrom": 0.042}, "structure_from_the_learned_potential": {"cubic_cell_side_angstrom": 13.786, "positions_angstrom": {"Ge": [[1.634, 1.712, 0.848], [11.126, 11.529, 4.93], [7.538, 11.483, 10.141], [3.166, 3.258, 7.94], [0.235, 8.781, 8.344], [5.501, 8.985, 11.94], [12.89, 7.56, 10.951], [6.561, 5.627, 12.829], [4.68, 11.853, 4.676], [10.45, 12.429, 12.677], [4.541, 0.036, 7.159], [9.678, 1.145, 4.682], [11.671, 4.253, 9.989]], "Sb": [[0.229, 12.441, 13.314], [0.564, 10.835, 5.768], [11.755, 1.865, 12.748], [9.468, 6.584, 2.453], [7.941, 9.748, 6.995], [2.027, 9.21, 13.269], [5.97, 2.615, 0.364], [2.767, 4.467, 3.125], [13.045, 3.838, 2.25], [6.156, 10.423, 1.561], [11.183, 1.731, 7.601], [7.995, 4.815, 5.197]], "Se": [[1.194, 4.051, 0.483], [9.251, 11.42, 8.483], [12.008, 13.135, 11.066], [7.26, 7.867, 13.176], [3.341, 3.37, 10.336], [10.187, 2.573, 10.717], [1.328, 10.874, 11.46], [9.305, 12.717, 3.934], [4.431, 9.471, 4.825], [13.139, 6.474, 2.811], [3.411, 1.708, 2.391], [13.331, 0.861, 1.598], [11.303, 4.161, 0.228], [10.366, 5.774, 4.765], [10.016, 9.352, 5.128], [5.172, 12.625, 2.509], [2.869, 13.159, 5.558], [1.603, 6.976, 2.879], [6.373, 13.603, 10.162], [8.923, 2.585, 2.902], [6.57, 2.293, 2.92], [13.572, 7.758, 13.208], [6.926, 6.364, 7.074], [7.039, 6.253, 3.26], [0.888, 3.413, 4.486], [5.099, 2.326, 6.924], [13.44, 8.388, 6.098], [6.356, 12.611, 6.196], [8.616, 10.96, 12.222], [4.344, 8.834, 2.543], [1.581, 11.166, 1.358], [8.109, 4.044, 13.616], [12.27, 11.964, 6.952], [12.22, 9.491, 9.747], [4.671, 4.873, 0.265], [10.915, 6.239, 11.028], [1.901, 10.407, 8.185], [2.208, 0.534, 12.709], [1.182, 2.022, 7.401], [0.315, 1.49, 9.524], [4.165, 13.148, 9.414], [11.732, 11.108, 0.349], [0.107, 3.569, 10.674], [4.892, 10.961, 13.122], [0.791, 6.762, 9.457], [4.313, 5.354, 5.194], [6.414, 5.382, 10.457], [8.685, 1.678, 6.784], [12.898, 11.282, 3.448], [8.764, 7.469, 7.992], [11.497, 4.328, 7.637], [5.685, 3.142, 10.513], [2.862, 5.469, 7.037], [9.688, 0.604, 13.763], [6.026, 9.689, 9.685], [11.956, 1.591, 5.077], [3.638, 7.604, 11.66], [9.519, 9.176, 2.776]]}}, "structure_relaxed_by_dft": {"cubic_cell_side_angstrom": 13.786, "positions_angstrom": {"Ge": [[1.643, 1.816, 0.762], [11.073, 11.788, 4.414], [7.818, 11.479, 10.11], [3.239, 3.146, 7.93], [13.764, 8.798, 8.378], [5.6, 8.886, 11.807], [12.885, 7.409, 10.996], [6.573, 5.417, 12.771], [4.878, 11.952, 4.573], [10.571, 12.286, 13.074], [4.611, 13.751, 7.108], [9.434, 1.388, 4.623], [11.667, 4.04, 10.089]], "Sb": [[0.562, 12.278, 13.293], [0.7, 10.489, 5.581], [11.66, 1.923, 13.101], [8.982, 7.001, 2.454], [8.446, 9.614, 7.074], [2.277, 8.784, 13.124], [5.623, 2.454, 0.603], [2.861, 4.921, 3.221], [13.207, 3.88, 2.229], [6.103, 10.214, 1.486], [11.239, 1.837, 7.389], [7.614, 5.068, 5.14]], "Se": [[1.082, 4.101, 0.273], [9.529, 11.565, 8.464], [12.355, 12.932, 11.639], [7.24, 7.729, 13.109], [3.614, 3.118, 10.302], [10.207, 2.381, 10.847], [1.68, 10.756, 11.547], [9.073, 12.907, 3.916], [4.551, 9.587, 4.774], [12.923, 6.457, 2.837], [3.455, 1.738, 2.21], [13.507, 1.134, 1.935], [10.915, 3.908, 1.028], [9.996, 6.054, 4.622], [10.306, 9.523, 4.977], [5.558, 12.557, 2.378], [2.976, 13.099, 5.461], [1.355, 7.112, 2.656], [6.485, 13.543, 10.17], [8.554, 2.789, 2.908], [6.236, 2.389, 3.161], [0.009, 7.516, 13.157], [7.135, 6.683, 7.22], [6.59, 6.267, 3.039], [0.962, 3.731, 4.415], [5.068, 2.264, 6.732], [13.158, 8.299, 6.162], [6.486, 12.643, 6.171], [8.817, 10.892, 12.223], [3.733, 9.245, 2.561], [2.132, 10.841, 2.142], [8.041, 3.876, 13.664], [12.561, 12.276, 6.156], [12.006, 9.324, 9.889], [4.523, 4.77, 13.75], [11.078, 5.915, 11.384], [1.548, 10.552, 8.03], [2.066, 0.497, 12.626], [1.232, 1.889, 7.4], [0.504, 1.413, 9.588], [4.357, 13.01, 9.387], [11.282, 10.504, 0.767], [0.147, 3.45, 10.682], [5.0, 10.847, 13.049], [0.712, 6.776, 9.387], [4.267, 5.716, 5.386], [6.594, 5.416, 10.391], [8.67, 1.761, 6.835], [12.486, 11.515, 2.498], [9.229, 7.405, 8.078], [11.467, 4.381, 7.765], [5.952, 3.184, 10.222], [2.956, 5.431, 7.287], [9.783, 0.438, 0.339], [6.331, 9.674, 9.64], [11.706, 1.953, 4.8], [3.684, 7.663, 11.173], [8.539, 9.495, 3.374]]}}, "run_times": ["a learned potential's quench at 0.5 K/ps in LAMMPS, 4 melts to a run, 4 runs (400 atoms): 5,818 to 7,084 s each on 4 vCPUs (AMD EPYC).", "a learned potential's quench of 6 small cells in LAMMPS (82 atoms): 278 s on 4 vCPUs (AMD EPYC).", "r²SCAN-D3 relaxation, 6 runs (78 to 83 atoms): 193 to 375 s each on 16 vCPUs (AMD EPYC, Intel Xeon).", "r²SCAN-D3 single point, 6 runs (78 to 83 atoms): 11 to 40 s each on 16 vCPUs (AMD EPYC, Intel Xeon).", "HSE06 single point, 6 runs (78 to 83 atoms): 35 to 69 s each on 16 vCPUs (AMD EPYC, Intel Xeon)."]}